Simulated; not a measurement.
{"formula": "Mn3Pt12Si", "space_group": "P4/mmm", "property": "Bader charges", "method": {"name": "r²SCAN, with Bader's analysis of the density", "program": "our DFT code", "known_error": "In our tests on over 100 crystals, our DFT code's and VASP's mean charges of an element differed by 0.01 e in the median, and by about 0.3 e at most, in perchlorates, where our DFT code's match a calculation with all the electrons."}, "notes": ["Sites are numbered by element in the order of the structure's list, and are given only where an element's atoms differ by 0.05 e or more.", "A Bader charge is not an oxidation state: in a salt it's usually smaller, and in an alloy it also counts how the atoms share the space.", "Our own script averages the atoms' charges, and gives any maximum of the density on a bond between two like atoms of a non-metal or metalloid to those atoms.", "Electrons between the atoms, as in an electride, count as an atom's unless the density has a maximum there.", "The values leave out spin–orbit coupling.", "The remaining notes are on the crystal's structure and ground state.", "r²SCAN can give a metal moments that are too large, or that the real one lacks, and can choose the wrong order."], "caution": "The crystal's structure or ground state is in some doubt; see the notes after the results.", "values": {"mean_charges_e": {"Mn": 1.12, "Pt": -0.37, "Si": 1.01}, "charges_of_unlike_sites_e": {"Pt1": -0.38, "Pt2": -0.3, "Pt3": -0.38, "Pt4": -0.38, "Pt5": -0.36}, "mean_basin_volumes_Å3": {"Mn": 9.6, "Pt": 16.5, "Si": 10.4}}, "structure": {"cell": {"a": 3.906, "c": 15.581}, "sites": [["Mn", "1a", 0, 0, 0], ["Mn", "2g", 0, 0, 0.2502], ["Pt", "1c", 0.5, 0.5, 0], ["Pt", "1d", 0.5, 0.5, 0.5], ["Pt", "2h", 0.5, 0.5, 0.2522], ["Pt", "4i", 0, 0.5, 0.1256], ["Pt", "4i", 0, 0.5, 0.3784], ["Si", "1b", 0, 0, 0.5]], "relaxed_in": "r²SCAN", "starting_structure": "a guess, made by putting other elements into a known structure and scaling its cell"}, "ground_state": {"method": "r²SCAN", "program": "our DFT code", "energy_above_hull_meV_per_atom": 71, "magnetic_order": "ferromagnetic", "kind_of_order_is_decided_in_this_method": false}, "notes_on_the_results": {"notes": ["The remaining notes are on the crystal's structure and ground state.", "The magnetic order is undecided, since the lowest states are too close to rank with confidence."]}, "run_times": {"this_property": ["Our DFT code, r²SCAN single point with Bader charges (16 atoms, 1,152 k-points, spin-polarised): 63 s on 16 vCPUs (AMD EPYC)."]}}